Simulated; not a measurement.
{"material": "Im-3m Ta(100) on Pm-3m Mg₃NF₃(100)", "family": "metals on semiconductors and insulators", "design": {"substrate": "Mg3NF3", "film": "Ta", "fit": 1}, "method": "One abrupt interface between two stoichiometric slabs in vacuum, at 0 K, with the film strained to the substrate. Indices are on the axes of each space group's standard setting. Each crystal was relaxed beforehand in r²SCAN+rVV10 in VASP. The learned potential PET-MAD ranked its faces and endings, and with D3 chose the arrangement, and but for magnetic metals and some other magnets set the film's thinning and inner displacements and each slab's far face, which DFT holds as they are. r²SCAN+rVV10 in our DFT code (PAW, 480 eV, dipole correction) relaxed up to 6 Å on each side of the interface, and the same atoms of each slab alone, for up to three pairs of endings. The values are those of the pair with the highest work of separation less the cost of its two cuts, which is the potential's less what the bare slabs gain in DFT. Band edges are those of the unstrained bulk crystals in HSE06, plus any spin–orbit shift from r²SCAN in VASP, lined up by the atoms' potentials in each slab's middle, and followed to the interface along any field there.", "check_against_measurements": {"summary": "The barriers were compared with published measurements on 249 pairs, whatever face was measured and with a pair's two barriers related by its measured gap, and were 0.45 eV off for electrons and 0.53 for holes (root mean square), with the largest misses on wide gaps. Their differences between two substrates under one metal beat predicting none, though for electrons only narrowly without the gaps of over 5 eV, but those between two metals on one substrate didn't: they were 0.44 eV off against 0.38, though 70% of those measured at 0.2 eV or more had the right sign. The works were compared with those of 62 pairs, mostly from liquid drops on ceramics or glass and then raised by 28% (the median by which the solid metals' calculated surface energies exceed their liquids' measured surface tensions), and were 0.76 J/m² too high on average, most of all on nitrides, SiC and diamond, and their differences were worse than predicting none (1.04 against 0.54 J/m²). The dipole is unchecked. Where two metals' barriers were calculated to differ by 0.65 eV or more, the measured difference was typically a third of that, so a ranking of metals is the calculation's, and may not hold in real contacts. The 25 electron barriers that were calculated at 0.6 eV or less, with 1.5 eV or more for holes, were 0.5 eV too low on average. About a fifth of the library was added after this comparison: most of its magnets, ordered alloys and semimetals, every crystal of over 24 atoms, and those with Pr, Nd or a noble gas. Eleven electron barriers with those metals, seven of them Cr's, were then 0.77 eV off, or 0.43 without Cr on BN, which was 2.2 eV too low. Three more were stopped unfinished.", "properties": {"electron barrier": {"bar": "missed, with an error in a change of substrate of 0.63 eV, against a bar of 0.40 and 1.31 for predicting no change", "least_change_taken_as_resolved": "0.65 eV"}, "hole barrier": {"bar": "missed, with an error in a change of substrate of 0.80 eV, against a bar of 0.40 and 1.71 for predicting no change", "least_change_taken_as_resolved": "0.8 eV"}}, "failed": {"a barrier's change between two metals on one substrate": "an error of 0.44 eV, against a bar of 0.40 and 0.38 for predicting no change", "work of separation": "an error in a change of 1.04 J/m², against a bar of 0.45 and 0.54 for predicting no change"}}, "known_limit": "Against measurements of liquid metals on crystals with a gap, this method's works of separation did worse than predicting no change. They are those of ideal, clean faces, and can be many times the measured ones, above all on diamond, SiC and nitrides.", "warnings": ["Nothing tests how far the two crystals would react in time, or whether this interface could be grown. Other faces, endings or oxygen contents can give very different values."], "caution": "Some of these results are doubtful; see the notes after them.", "substrate": {"formula": "Mg3NF3", "space_group": "Pm-3m", "lattice_lengths_A": [4.181, 4.181, 4.181], "face": "(100)", "cells_in_the_ending": 1, "outer_planes_before_relaxing": "Mg₂NF, MgF₂ at 2.1 Å", "on_the_relaxed_bare_face": "each element's outermost atom lies at a depth of 0.0 Å for F, 0.2 Å for Mg and 0.2 Å for N", "hse06_gap_eV": 5.48, "r2scan_rvv10_gap_without_spin_orbit_coupling_eV": 4.52, "spin_orbit_coupling_included": false, "bare_ionisation_energy_eV": 6.04, "bare_electron_affinity_eV": 0.56}, "film": {"formula": "Ta", "space_group": "Im-3m", "lattice_lengths_A": [3.294, 3.294, 3.294], "face": "(100)", "cells_in_the_ending": 1, "outer_planes_before_relaxing": "Ta, Ta at 1.6 Å", "note": "The lattice lengths are the unstrained crystal's, and the bare levels the strained film's.", "bare_work_function_eV": 3.9}, "fit": "8 cells of Ta(100) on 5 of Mg₃NF₃(100), with [011] along [012], in 87.4 Å² and 231 atoms; the film is strained by +0.4% and +0.4% in the plane and −0.4% along its normal", "values": {"electron_barrier_eV": 1.51, "hole_barrier_eV": 3.97, "work_of_separation_J_per_m2": 1.31, "shortest_distance_across_A": 2.04, "interface_dipole_eV": 1.84}, "standard_errors": {}, "definitions": {"electron_barrier_eV": "The substrate's conduction edge less the Fermi level.", "hole_barrier_eV": "The Fermi level less the substrate's valence edge.", "work_of_separation_J_per_m2": "The energy to part the interface into two relaxed slabs, with the film still strained.", "shortest_distance_across_A": "The shortest distance between an atom of the substrate and one of the film.", "interface_dipole_eV": "How far joining raises the film's levels against the substrate's, from where a common vacuum level puts them."}, "search": ["the learned potential PET-MAD, with D3's dispersion, relaxed 32 placings of 2 pairs of endings, and has a work of separation of 1.66 J/m² for this one", "Mg₃NF₃ ends, before relaxing and in one cell of its face, in Mg₂NF, MgF₂ at 2.1 Å"], "other_endings": ["in the same DFT with Mg₃NF₃ ending in MgF₂, Mg₂NF at 2.1 Å, which ranks 0.59 J/m² behind: electron barrier 2.16 eV, hole barrier 3.32 eV, dipole +1.90 eV and work of separation 0.73 J/m², with a bare ionisation energy of 5.32 eV for Mg₃NF₃ and Ta–F nearest across (its joined cell's furthest atom, of Ta, moved 0.55 Å)"], "bonding": "shortest distance across 2.04 Å (Ta–N, the film's atom first); contacts within 1.17 times their covalent radii and 0.7 Å of both atoms' shortest: Ta–N 4.6 per nm² at 2.04–2.27 Å, Ta–Mg 11.4 per nm² at 2.90–3.37 Å", "structure": {"cell_A": [[4.181, 8.362, 0.0], [-8.362, 4.181, 0.0], [0.0, 0.0, 44.8]], "symbols": "Mg F F Mg Mg N F Mg F F Mg Mg N F Mg F F Mg Mg N F Mg F F Mg Mg N F Mg F F Mg Mg N F Mg F F Mg Mg N F Mg F F Mg Mg N F Mg F F Mg Mg N F Mg F F Mg Mg N F Mg F F Mg Mg N F Mg F F Mg Mg N F Mg F F Mg Mg N F Mg F F Mg Mg N F Mg F F Mg Mg N F Mg F F Mg Mg N F Mg F F Mg Mg N F Mg F F Mg Mg N F Mg F F Mg Mg N F Mg F F Mg Mg N F Mg F F Mg Mg N F Mg F F Mg Mg N F Mg F F Mg Mg N F Mg F F Mg Mg N F Mg F F Mg Mg N F Mg F F Mg Mg N F Ta Ta Ta Ta Ta Ta Ta Ta Ta Ta Ta Ta Ta Ta Ta Ta Ta Ta Ta Ta Ta Ta Ta Ta Ta Ta Ta Ta Ta Ta Ta Ta Ta Ta Ta Ta Ta Ta Ta Ta Ta Ta Ta Ta Ta Ta Ta Ta Ta Ta Ta Ta Ta Ta Ta Ta", "substrate_atoms": 175, "positions_from_the_learned_potential_A": [[-2.09, 6.27, 6.96], [-2.1, 4.18, 6.89], [-4.19, 6.27, 6.89], [-4.18, 6.27, 8.99], [-2.1, 4.18, 8.99], [-2.09, 6.27, 9.01], [-4.18, 4.18, 9.02], [-2.09, 6.27, 11.1], [-2.09, 4.18, 11.1], [-4.18, 6.27, 11.1], [-4.18, 6.27, 13.2], [-2.09, 4.18, 13.2], [-2.09, 6.27, 13.2], [-4.18, 4.18, 13.2], [-2.09, 6.27, 15.29], [-2.09, 4.18, 15.29], [-4.18, 6.27, 15.29], [-4.18, 6.27, 17.38], [-2.09, 4.18, 17.38], [-2.09, 6.27, 17.38], [-4.18, 4.18, 17.38], [-2.09, 6.27, 19.47], [-2.09, 4.18, 19.47], [-4.18, 6.27, 19.47], [-4.17, 6.27, 21.54], [-2.09, 4.17, 21.56], [-2.09, 6.27, 21.57], [-4.17, 4.18, 21.6], [-2.08, 6.27, 23.63], [-2.09, 4.17, 23.65], [-4.17, 6.25, 23.71], [-4.1, 6.24, 25.84], [-2.09, 4.19, 25.64], [-2.09, 6.28, 25.83], [-4.21, 4.16, 25.52], [-2.09, 10.45, 6.96], [-2.1, 8.36, 6.89], [-4.19, 10.45, 6.89], [-4.18, 10.45, 8.99], [-2.1, 8.36, 8.99], [-2.09, 10.45, 9.01], [-4.18, 8.36, 9.02], [-2.09, 10.45, 11.1], [-2.09, 8.36, 11.1], [-4.18, 10.45, 11.1], [-4.18, 10.45, 13.2], [-2.09, 8.36, 13.2], [-2.09, 10.45, 13.2], [-4.18, 8.36, 13.2], [-2.09, 10.45, 15.29], [-2.09, 8.36, 15.29], [-4.18, 10.45, 15.29], [-4.18, 10.45, 17.38], [-2.09, 8.36, 17.38], [-2.09, 10.45, 17.38], [-4.18, 8.36, 17.38], [-2.09, 10.45, 19.47], [-2.09, 8.36, 19.47], [-4.18, 10.45, 19.47], [-4.19, 10.46, 21.56], [-2.09, 8.38, 21.56], [-2.1, 10.47, 21.59], [-4.18, 8.37, 21.6], [-2.12, 10.55, 23.64], [-2.08, 8.38, 23.65], [-4.26, 10.5, 23.7], [-4.29, 10.39, 25.75], [-2.08, 8.36, 25.63], [-2.21, 10.46, 25.76], [-4.21, 8.36, 25.39], [-6.28, 6.27, 6.96], [-6.28, 4.18, 6.89], [-0.0, 2.09, 6.89], [-0.0, 2.09, 8.99], [-6.28, 4.18, 8.99], [-6.28, 6.27, 9.01], [4.18, 8.36, 9.02], [-6.27, 6.27, 11.1], [-6.28, 4.18, 11.1], [-0.0, 2.09, 11.1], [0.0, 2.09, 13.2], [-6.27, 4.18, 13.2], [-6.27, 6.27, 13.2], [0.0, 0.0, 13.2], [-6.27, 6.27, 15.29], [-6.27, 4.18, 15.29], [0.0, 2.09, 15.29], [0.0, 2.09, 17.38], [-6.27, 4.18, 17.38], [-6.27, 6.27, 17.38], [0.0, 0.0, 17.38], [-6.27, 6.27, 19.47], [-6.27, 4.18, 19.47], [0.0, 2.09, 19.47], [0.02, 2.09, 21.56], [-6.27, 4.19, 21.53], [-6.26, 6.27, 21.57], [-8.36, 4.18, 21.6], [-6.2, 6.25, 23.64], [-6.28, 4.23, 23.76], [0.08, 2.05, 23.71], [0.12, 2.16, 25.76], [-6.3, 4.23, 26.0], [-6.19, 6.34, 25.98], [-8.36, 4.18, 25.68], [2.09, 6.27, 6.96], [2.08, 4.18, 6.89], [-0.0, 6.27, 6.89], [-0.0, 6.27, 8.99], [2.09, 4.18, 8.99], [2.09, 6.27, 9.01], [-0.0, 4.18, 9.02], [2.09, 6.27, 11.1], [2.09, 4.18, 11.1], [-0.0, 6.27, 11.1], [0.0, 6.27, 13.2], [2.09, 4.18, 13.2], [2.09, 6.27, 13.2], [0.0, 4.18, 13.2], [2.09, 6.27, 15.29], [2.09, 4.18, 15.29], [0.0, 6.27, 15.29], [0.0, 6.27, 17.38], [2.09, 4.18, 17.38], [2.09, 6.27, 17.38], [0.0, 4.18, 17.38], [2.09, 6.27, 19.47], [2.09, 4.18, 19.47], [0.0, 6.27, 19.47], [-0.01, 6.27, 21.54], [-6.27, 8.36, 21.55], [2.08, 6.27, 21.57], [0.0, 4.18, 21.6], [2.03, 6.3, 23.64], [-6.27, 8.37, 23.69], [-0.0, 6.3, 23.71], [-0.07, 6.3, 25.86], [-6.26, 8.37, 25.72], [2.03, 6.21, 25.99], [0.04, 4.19, 25.41], [-2.09, 2.09, 6.96], [2.08, 8.36, 6.89], [-0.0, 10.45, 6.89], [-0.0, 10.45, 8.99], [2.09, 8.36, 8.99], [-2.09, 2.09, 9.01], [-0.0, 8.36, 9.02], [-2.09, 2.09, 11.1], [2.09, 8.36, 11.1], [-0.0, 10.45, 11.1], [-0.0, 10.45, 13.2], [2.09, 8.36, 13.2], [-2.09, 2.09, 13.2], [0.0, 8.36, 13.2], [-2.09, 2.09, 15.29], [2.09, 8.36, 15.29], [-0.0, 10.45, 15.29], [-0.0, 10.45, 17.38], [2.09, 8.36, 17.38], [-2.09, 2.09, 17.38], [0.0, 8.36, 17.38], [-2.09, 2.09, 19.47], [2.09, 8.36, 19.47], [-0.0, 10.45, 19.47], [-4.18, 2.09, 21.57], [2.09, 8.36, 21.53], [-2.08, 2.07, 21.59], [-0.0, 8.37, 21.6], [-2.05, 2.0, 23.65], [2.11, 8.32, 23.76], [0.0, 10.45, 23.74], [-4.17, 2.09, 25.81], [2.13, 8.31, 26.0], [-1.96, 2.08, 25.76], [0.04, 8.39, 25.52], [1.57, 5.75, 37.91], [-4.7, 8.89, 36.48], [1.58, 5.75, 34.82], [-4.69, 8.89, 33.15], [1.67, 5.74, 31.4], [-4.64, 8.92, 29.61], [1.7, 5.93, 28.11], [-0.52, 1.57, 37.91], [-6.79, 4.7, 36.48], [-0.51, 1.57, 34.82], [-6.78, 4.71, 33.15], [-0.45, 1.53, 31.51], [-6.84, 4.56, 29.64], [-1.87, 2.22, 27.77], [-5.74, 6.8, 37.91], [-3.65, 5.75, 36.48], [-5.74, 6.8, 34.82], [-3.65, 5.75, 33.15], [-5.83, 6.81, 31.4], [-3.72, 5.77, 29.93], [-5.85, 6.62, 28.1], [-2.61, 7.84, 37.91], [-0.52, 6.8, 36.48], [-2.6, 7.84, 34.82], [-0.51, 6.8, 33.15], [-2.68, 7.79, 31.55], [-0.44, 6.78, 29.93], [-2.54, 7.63, 28.37], [-3.65, 10.98, 37.91], [-1.56, 9.93, 36.48], [-3.65, 10.98, 34.82], [-1.56, 9.93, 33.15], [-3.71, 11.01, 31.5], [-1.53, 9.9, 30.23], [-2.31, 10.32, 27.78], [-4.7, 3.66, 37.91], [-2.61, 2.61, 36.48], [-4.69, 3.66, 34.82], [-2.6, 2.61, 33.15], [-4.75, 3.74, 31.6], [-2.64, 2.64, 30.23], [-4.44, 3.63, 28.46], [-1.56, 4.71, 37.91], [0.53, 3.66, 36.48], [-1.56, 4.7, 34.82], [0.53, 3.66, 33.15], [-1.48, 4.76, 31.55], [0.49, 3.62, 29.61], [-1.62, 4.89, 28.39], [0.53, 8.89, 37.91], [2.62, 7.84, 36.48], [0.53, 8.89, 34.82], [2.62, 7.84, 33.15], [0.59, 8.8, 31.6], [2.67, 7.99, 29.65], [0.27, 8.91, 28.46]], "relaxed_positions_A": [[-2.09, 6.27, 6.96], [-2.1, 4.18, 6.89], [-4.19, 6.27, 6.89], [-4.18, 6.27, 8.99], [-2.1, 4.18, 8.99], [-2.09, 6.27, 9.01], [-4.18, 4.18, 9.02], [-2.09, 6.27, 11.1], [-2.09, 4.18, 11.1], [-4.18, 6.27, 11.1], [-4.18, 6.27, 13.2], [-2.09, 4.18, 13.2], [-2.09, 6.27, 13.2], [-4.18, 4.18, 13.2], [-2.09, 6.27, 15.29], [-2.09, 4.18, 15.29], [-4.18, 6.27, 15.29], [-4.18, 6.27, 17.38], [-2.09, 4.18, 17.38], [-2.09, 6.27, 17.38], [-4.18, 4.18, 17.38], [-2.09, 6.27, 19.47], [-2.09, 4.18, 19.47], [-4.18, 6.27, 19.47], [-4.18, 6.27, 21.56], [-2.09, 4.17, 21.57], [-2.09, 6.27, 21.56], [-4.18, 4.17, 21.56], [-2.09, 6.27, 23.64], [-2.1, 4.16, 23.63], [-4.18, 6.25, 23.66], [-4.1, 6.25, 25.86], [-2.11, 4.2, 25.64], [-2.09, 6.28, 25.77], [-4.22, 4.16, 25.47], [-2.09, 10.45, 6.96], [-2.1, 8.36, 6.89], [-4.19, 10.45, 6.89], [-4.18, 10.45, 8.99], [-2.1, 8.36, 8.99], [-2.09, 10.45, 9.01], [-4.18, 8.36, 9.02], [-2.09, 10.45, 11.1], [-2.09, 8.36, 11.1], [-4.18, 10.45, 11.1], [-4.18, 10.45, 13.2], [-2.09, 8.36, 13.2], [-2.09, 10.45, 13.2], [-4.18, 8.36, 13.2], [-2.09, 10.45, 15.29], [-2.09, 8.36, 15.29], [-4.18, 10.45, 15.29], [-4.18, 10.45, 17.38], [-2.09, 8.36, 17.38], [-2.09, 10.45, 17.38], [-4.18, 8.36, 17.38], [-2.09, 10.45, 19.47], [-2.09, 8.36, 19.47], [-4.18, 10.45, 19.47], [-4.2, 10.46, 21.58], [-2.09, 8.37, 21.57], [-2.1, 10.47, 21.58], [-4.18, 8.37, 21.57], [-2.13, 10.54, 23.66], [-2.09, 8.39, 23.63], [-4.25, 10.49, 23.7], [-4.29, 10.39, 25.77], [-2.07, 8.35, 25.63], [-2.19, 10.47, 25.75], [-4.22, 8.37, 25.4], [-6.28, 6.27, 6.96], [-6.28, 4.18, 6.89], [-0.0, 2.09, 6.89], [-0.0, 2.09, 8.99], [-6.28, 4.18, 8.99], [-6.28, 6.27, 9.01], [4.18, 8.36, 9.02], [-6.27, 6.27, 11.1], [-6.28, 4.18, 11.1], [-0.0, 2.09, 11.1], [0.0, 2.09, 13.2], [-6.27, 4.18, 13.2], [-6.27, 6.27, 13.2], [0.0, 0.0, 13.2], [-6.27, 6.27, 15.29], [-6.27, 4.18, 15.29], [0.0, 2.09, 15.29], [0.0, 2.09, 17.38], [-6.27, 4.18, 17.38], [-6.27, 6.27, 17.38], [0.0, 0.0, 17.38], [-6.27, 6.27, 19.47], [-6.27, 4.18, 19.47], [0.0, 2.09, 19.47], [0.01, 2.09, 21.58], [-6.27, 4.19, 21.56], [-6.26, 6.27, 21.57], [-8.36, 4.18, 21.56], [-6.21, 6.25, 23.68], [-6.3, 4.22, 23.7], [0.07, 2.05, 23.7], [0.11, 2.15, 25.77], [-6.29, 4.24, 26.02], [-6.19, 6.33, 25.98], [-8.36, 4.18, 25.68], [2.09, 6.27, 6.96], [2.08, 4.18, 6.89], [-0.0, 6.27, 6.89], [-0.0, 6.27, 8.99], [2.09, 4.18, 8.99], [2.09, 6.27, 9.01], [-0.0, 4.18, 9.02], [2.09, 6.27, 11.1], [2.09, 4.18, 11.1], [-0.0, 6.27, 11.1], [0.0, 6.27, 13.2], [2.09, 4.18, 13.2], [2.09, 6.27, 13.2], [0.0, 4.18, 13.2], [2.09, 6.27, 15.29], [2.09, 4.18, 15.29], [0.0, 6.27, 15.29], [0.0, 6.27, 17.38], [2.09, 4.18, 17.38], [2.09, 6.27, 17.38], [0.0, 4.18, 17.38], [2.09, 6.27, 19.47], [2.09, 4.18, 19.47], [0.0, 6.27, 19.47], [-0.0, 6.27, 21.56], [-6.27, 8.36, 21.58], [2.08, 6.27, 21.57], [-0.0, 4.17, 21.57], [2.02, 6.29, 23.68], [-6.27, 8.36, 23.68], [-0.0, 6.29, 23.66], [-0.08, 6.3, 25.87], [-6.27, 8.36, 25.76], [2.01, 6.22, 25.97], [0.04, 4.18, 25.41], [-2.09, 2.09, 6.96], [2.08, 8.36, 6.89], [-0.0, 10.45, 6.89], [-0.0, 10.45, 8.99], [2.09, 8.36, 8.99], [-2.09, 2.09, 9.01], [-0.0, 8.36, 9.02], [-2.09, 2.09, 11.1], [2.09, 8.36, 11.1], [-0.0, 10.45, 11.1], [0.0, 10.45, 13.2], [2.09, 8.36, 13.2], [-2.09, 2.09, 13.2], [0.0, 8.36, 13.2], [-2.09, 2.09, 15.29], [2.09, 8.36, 15.29], [0.0, 10.45, 15.29], [0.0, 10.45, 17.38], [2.09, 8.36, 17.38], [-2.09, 2.09, 17.38], [0.0, 8.36, 17.38], [-2.09, 2.09, 19.47], [2.09, 8.36, 19.47], [0.0, 10.45, 19.47], [-4.18, 2.09, 21.59], [2.09, 8.35, 21.57], [-2.08, 2.08, 21.58], [-0.0, 8.37, 21.56], [-2.05, 2.01, 23.66], [2.12, 8.32, 23.7], [-0.0, 10.46, 23.7], [-4.18, 2.09, 25.78], [2.11, 8.3, 26.01], [-1.99, 2.07, 25.75], [0.04, 8.38, 25.47], [1.57, 5.74, 38.01], [-4.7, 8.88, 36.58], [1.58, 5.74, 34.92], [-4.69, 8.88, 33.25], [1.65, 5.72, 31.45], [-4.69, 8.89, 29.7], [1.66, 5.94, 28.2], [-0.52, 1.56, 38.01], [-6.79, 4.7, 36.58], [-0.51, 1.56, 34.92], [-6.78, 4.7, 33.25], [-0.44, 1.53, 31.61], [-6.79, 4.55, 29.8], [-1.9, 2.23, 27.78], [-5.74, 6.79, 38.01], [-3.65, 5.74, 36.58], [-5.74, 6.79, 34.92], [-3.65, 5.74, 33.25], [-5.8, 6.82, 31.45], [-3.73, 5.77, 30.01], [-5.82, 6.59, 28.2], [-2.61, 7.83, 38.01], [-0.52, 6.79, 36.58], [-2.6, 7.83, 34.92], [-0.51, 6.79, 33.25], [-2.67, 7.79, 31.64], [-0.43, 6.77, 30.01], [-2.46, 7.68, 28.43], [-3.65, 10.97, 38.01], [-1.56, 9.92, 36.58], [-3.65, 10.97, 34.92], [-1.56, 9.92, 33.25], [-3.72, 10.99, 31.61], [-1.58, 9.91, 30.3], [-2.28, 10.3, 27.78], [-4.7, 3.65, 38.01], [-2.61, 2.61, 36.58], [-4.69, 3.65, 34.92], [-2.6, 2.61, 33.25], [-4.72, 3.72, 31.69], [-2.59, 2.62, 30.3], [-4.42, 3.59, 28.51], [-1.56, 4.7, 38.01], [0.53, 3.65, 36.58], [-1.56, 4.7, 34.92], [0.53, 3.65, 33.25], [-1.49, 4.74, 31.64], [0.54, 3.64, 29.71], [-1.69, 4.83, 28.45], [0.53, 8.88, 38.01], [2.62, 7.83, 36.58], [0.53, 8.88, 34.92], [2.62, 7.83, 33.25], [0.56, 8.81, 31.69], [2.63, 7.98, 29.8], [0.25, 8.94, 28.51]], "largest_force_eV_per_A": 0.035}, "notes_on_the_results": {"warnings": ["The joined cell has rearranged, moving an atom of Ta in Ta by 1.6 Å, and another search could end elsewhere."]}, "run_times": ["structure search with the learned potential PET-MAD and D3 (231 atoms): 507 s on 16 vCPUs (AMD EPYC).", "r²SCAN+rVV10 potentials and edges of a bulk crystal in our DFT code (7 atoms): 17 s on 16 vCPUs (Intel Xeon).", "HSE06 band edges of a bulk crystal in our DFT code (7 atoms): 4 s on 16 vCPUs (Intel Xeon).", "r²SCAN+rVV10 relaxation of a slab in our DFT code (231 atoms): 3,371 s on 16 vCPUs (AMD EPYC).", "r²SCAN+rVV10 single point of a slab in our DFT code, 2 runs (231 atoms): 277 to 369 s each on 60 vCPUs (AMD EPYC, Intel Xeon).", "r²SCAN+rVV10 relaxation of a slab in our DFT code, 4 runs (56 to 231 atoms): 37 to 3,088 s each on 16 vCPUs (AMD EPYC, Intel Xeon).", "r²SCAN+rVV10 single point of a slab in our DFT code, 3 runs (56 to 175 atoms): 25 to 136 s each on 16 vCPUs (AMD EPYC)."]}